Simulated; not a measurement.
{"formula": "MgRh3(SO4)6", "space_group": "R3", "property": "Bader charges", "method": {"name": "r²SCAN, with Bader's analysis of the density", "program": "our DFT code", "known_error": "In our tests on over 100 crystals, our DFT code's and VASP's mean charges of an element differed by 0.01 e in the median, and by about 0.3 e at most, in perchlorates, where our DFT code's match a calculation with all the electrons."}, "notes": ["Sites are numbered by element in the order of the structure's list, and are given only where an element's atoms differ by 0.05 e or more.", "A Bader charge is not an oxidation state: in a salt it's usually smaller, and in an alloy it also counts how the atoms share the space.", "Our own script averages the atoms' charges, and gives any maximum of the density on a bond between two like atoms of a non-metal or metalloid to those atoms.", "Electrons between the atoms, as in an electride, count as an atom's unless the density has a maximum there.", "The remaining notes are on the crystal's structure and ground state.", "Without a U, r²SCAN can turn an insulating oxide or halide with moments into a metal.", "r²SCAN can give a metal moments that are too large, or that the real one lacks, and can choose the wrong order."], "caution": "The crystal's structure or ground state is in some doubt; see the notes after the results.", "values": {"mean_charges_e": {"Mg": 1.8, "Rh": 1.66, "S": 4.09, "O": -1.31}, "charges_of_unlike_sites_e": {"Rh1": 1.63, "Rh2": 1.71, "Rh3": 1.64, "O1": -1.44, "O2": -1.41, "O3": -1.24, "O4": -1.28, "O5": -1.31, "O6": -1.25, "O7": -1.25, "O8": -1.27}, "mean_basin_volumes_Å3": {"Mg": 4.6, "Rh": 11.6, "S": 3.5, "O": 14.5}}, "structure": {"cell": {"a": 8.114, "c": 22.311}, "sites": [["Mg", "3a", 0, 0, 0.0001], ["Rh", "3a", 0, 0, 0.2059], ["Rh", "3a", 0, 0, 0.5134], ["Rh", "3a", 0, 0, 0.7146], ["S", "9b", 0.0394, 0.3707, 0.2745], ["S", "9b", 0.0434, 0.6686, 0.7766], ["O", "9b", 0.0098, 0.8023, 0.054], ["O", "9b", 0.0549, 0.2228, 0.9448], ["O", "9b", 0.0939, 0.2331, 0.5622], ["O", "9b", 0.0962, 0.5369, 0.9251], ["O", "9b", 0.1227, 0.4525, 0.3336], ["O", "9b", 0.1689, 0.7168, 0.4381], ["O", "9b", 0.191, 0.764, 0.8246], ["O", "9b", 0.1956, 0.7615, 0.1274]], "relaxed_in": "r²SCAN", "starting_structure": "a guess, made by putting other elements into another crystal's structure, and relaxing or resizing it with learned potentials"}, "ground_state": {"method": "r²SCAN", "program": "our DFT code", "energy_above_hull_meV_per_atom": 0, "magnetic_order": "ferromagnetic", "kind_of_order_is_decided_in_this_method": false}, "notes_on_the_results": {"notes": ["The basins leave out 4% of the cell, where the density is under 0.001 electrons per bohr³.", "The remaining notes are on the crystal's structure and ground state.", "The magnetic order is undecided, since the lowest states are too close to rank with confidence.", "The Rh ions lie on a symmetry axis and, by a rough count from the net moment, may have their d level partly filled. Uniform strains that split it led to no clearly lower state, but no run started from a Jahn–Teller distortion that alternates from ion to ion. So r²SCAN could have missed a gap that needs such a distortion, or an order of the orbitals or charges.", "The ground state's Fermi level lies less than 0.1 eV below a gap of about 1.9 eV, with 1 hole between them for every 34 atoms. A functional without exact exchange, or a high symmetry, can spread out a carrier that the real crystal traps."]}, "run_times": {"this_property": ["Our DFT code, r²SCAN single point with Bader charges (34 atoms, 6×6×6 k-mesh, spin-polarised): 2.9 min on 16 vCPUs (AMD EPYC)."]}}